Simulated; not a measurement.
{"film": "amorphous In–Ga–Zn oxide (In:Ga:Zn = 3:1:2)", "defect": "a doubly ionised oxygen vacancy", "series": "Oxygen vacancies in whole cells of amorphous In–Ga–Zn oxides, from film to film", "method": "Plane-wave PAW DFT in our DFT code, at the one k-point (¼, ¼, ¼) and at the film's own fixed lattice. r²SCAN found the structures, with the middle of a smooth cutoff at 330 eV in the searches and then at 540 eV. HSE06, DD-PBE0 and HISS are single points at those structures, at 510 eV. DD-PBE0 has 1/ε∞ = 0.26 of exact exchange, by the film's calculated ε∞, and HISS is a double range-separated hybrid. An even number of electrons was relaxed without spin, and then tested for a lower magnetic state in r²SCAN, but not in the hybrids. \"HSE06, relaxed\" has each structure converged again in HSE06. The search alone was at the k-point (½, ½, ½). A site is named by the metals about its O in the perfect film. A vacancy's site is the O's place that is left over when all O are matched to those by the least movement. The vacancy was relaxed at every O, and again with each near O halfway into it. Further starts came from a learned potential, which relaxed nine hard shakes at every O, and annealed the 16 lowest sites for 16 ps at up to 900 K. The neutral vacancy was relaxed at every O and about the lowest ionised forms, with metals drawn together, but had no anneal of its own, which may raise the level. A neutral form counts only if it keeps its electrons, though one that gives them to the conduction band may lie lower. A minimum or a hop wasn't kept if its atoms that move over 0.5 Å (16 or more, for a neutral form) form a chain across the cell, and so join their own images. A glass can relax for good when it's disturbed. So at low or limiting minima the defect was undone and the film relaxed, and any gain of over 0.05 eV was added back there, and at each minimum that is nearer to that film than to the first. That test can miss a gain, so a low site may still owe some of its depth to one. It can also find a gain that a form hadn't taken, which puts that form too high. A vacancy's O was put back in its own place and in other holes, 24 of them for the lowest sites. Hops between those minima were then tried in rounds, the likeliest to carry the flow first, by nudged elastic bands, and each saddle was converged and relaxed down both sides. It gets the lesser of their gains, and lies no lower than either. A converged elastic band also joins its own ends, at its top, and a low one that failed to was run longer, with twice the images. A band can step over a narrow saddle or a gain, or pass through a minimum or a hop that spans the cell, and so may join its ends too low. A minimum's chain across the cell was counted from the first film. But once the search had ended, up to two refused minima of charge +2 were tested further, if they lay over 0.05 eV under the lowest and had no chain as counted from a film that had relaxed for good. Each was kept if it stayed that low after more tests for a gain, and also after allowing for its change against plain vacancies in a cell four times as large. A gain that those tests found was also added back at any kept minimum that is nearer to its film than to every earlier one. The long-range barrier is the top of the lowest way that was found from a site to its own periodic image, over the cell's lowest site, without the zero-point energy. The diffusivity D is that of one defect in equilibrium on the whole periodic network, as the mean of three axes. The search aims at the lowest way in any direction, so D is often that of one channel, which repeats from cell to cell. Rates are from harmonic transition-state theory with quantum modes and no thermal expansion, times Skodje and Truhlar's tunnelling factor for a parabolic barrier. A prefactor is one saddle's rate divided by exp(−barrier/kT), so it includes the zero-point energy, which the barrier leaves out. Every method's rate has r²SCAN's prefactor, in which any other mode within 15 cm⁻¹ of zero counts as 15. The modes are the whole cell's, at the search's settings. A site's share of the time includes its vibrations' free energy, and a rate from the lowest site counts only for that site's share. Only the sites and saddles that matter most were converged at 540 eV, and have their own hybrids and modes. The rest keep the search's energies, moved as those moved on average, though a hybrid can reorder them by a few tenths of an eV. A linear fit of ours, of the hybrids' energies to interatomic distances, then picked any further minima of charge +2 that a hybrid might put under the lowest, and up to three of those were converged too. One was passed over if it lay in another relaxed film, or if its own or a neighbour's undoing showed a gain in r²SCAN, or by that fit one of over half its depth in a hybrid. No value is the fit's. It also picked saddles to converge, where their assumed heights made a hybrid's way across seem too low or too high. A step's free energy is never taken as lower than that of either end. Where unconverged minima more than halved D in that way, the weightiest were converged too. A missed hop would make D too low, and a missed deeper site too high. A real film also has rarer and deeper sites than one cell, and other defects that trap, so fewer defects should move more slowly there. A formation energy has the Fermi level at the same method's conduction edge, with the atoms at rest, counts O from ½O₂ and H from ½H₂, and has Kumagai and Oba's correction for a charge's images, as the mean over the cell's converged structures at that charge. The level is the Fermi level at which the lowest forms that were found at the two charges tie, wherever they lie in the cell. It's counted from that edge, so one in the gap is negative. D is the vacancy's, as the net flow of O that it carries, and not a tracer's. D at the edge is for the Fermi level at the conduction edge, if the ionised vacancy freely becomes the cell's lowest neutral one, which is assumed not to move. That one's hops would raise it, and a lower neutral form would lower it. It leaves out the charge +1, and the change in vibrations between those two. In, Ga and Zn count as bonded to O within 2.65, 2.35 and 2.5 Å, and to H within 2.45, 2.2 and 2.25. A bond to O is broken or made if it passes that by 0.15 Å on both sides.", "film's_making": "The film is modelled by 7 cubic, periodic and stoichiometric cells of 168 atoms, with no surface and no hydrogen of their own. A learned potential cooled each from a melt, at 10 K/ps from 1,900 to 700 K, at no pressure. 1 more of this film's cells was dropped for beginning to crystallise. r²SCAN relaxed the cells to zero pressure, though a cube keeps a shear stress of about 1 GPa, and aged them: it put a vacancy (neutral, and +2) or a proton at each O, or a hydride beside each metal atom, relaxed, undid that and relaxed again, and kept any form that was over 0.04 eV lower with no O–O or metal–metal bond. A wider search can still find lower ones. A sputtered or ALD film isn't made so, and its structure may differ.", "known_errors": "An ionised vacancy's change fills much of so small a cell, so one cell's figures are rough. In six cells of different compositions, r²SCAN's search went on with more starts at every O, about 65% more hops and a longer anneal at 1,000 K. That found a lower way across in three, by 0.10 to 0.32 eV, and moved the barrier by 0.13 eV (root mean square; 9%) and D at 300 °C by 0.9 of a decade. In 12 cells the lowest site and the two weightiest saddles were converged again in a cell eight times as large, in r²SCAN at the lower cutoff and with no new search. The heights of 19 saddles moved by 0.27 eV (root mean square; 19% of the mean barrier), and by up to 0.8, while 5 didn't converge. None of those cells was of lowered density. A minimum that is nearer to several relaxed films than to the first takes the greatest of their gains, which may be too much. At the search's own sites every method takes r²SCAN's gain, which the lowest has in about a third of the cells. Some of a site's depth in a hybrid may be a gain of the film's that r²SCAN lacks. The remaining tests were of single hops in such films. At the full cutoff and with opposite finite differences, 12 hops' r²SCAN prefactors moved by 0.08 of a decade (root mean square; 20%), but the harmonic approximation itself wasn't tested. At the same structures, 31 r²SCAN barriers differed in VASP by 0.05 eV (root mean square; 6%). Against the RPA at the same structures, 36 barriers of defects with H were on average 12% lower in r²SCAN, and 7 to 8% in HSE06 and DD-PBE0, while HISS's scattered by 12%. For 24 of bare vacancies, the root mean square difference was 5% in HSE06 and DD-PBE0, 10% in r²SCAN and 14% in HISS.", "lab_check": "We found no measured barrier or rate that is known to be this defect's, so these values are unchecked. Models of films' anneals and transistors' drift that were built on like calculations have missed their tests against measurements.", "cell": {"name": "cell 4", "atoms": "In36 Ga12 Zn24 O96", "side_Å": 12.93, "film's_density_g/cm³": 6.19, "defects_per_cm³": "5e+20"}, "search": "690 relaxations and 900 tried hops gave 719 minima and 493 saddles that were kept. Of those, 5 sites and 8 tops were converged at 540 eV and kept, which in r²SCAN at 300 °C have 100% of the defect's time and 37% of the resistance. The main ones are given.", "lowest_sites": [{"site": "O 101 (Ga2Zn)", "film's_change": {"furthest_move": "O by 2.10 Å", "move_over_0.5_Å": "8 O, 5 Zn, 2 In and 1 Ga", "bonds_broken": "6 In–O and 5 Zn–O", "bonds_made": "4 In–O, 3 Ga–O and 6 Zn–O"}, "over_the_lowest_eV": {"r²SCAN": 0.0, "HSE06": 0.0, "DD-PBE0": 0.0, "HISS": 0.0, "HSE06, relaxed": 0.0}, "share_of_the_defect's_time_in_r²SCAN": {"100 °C": "100%", "400 °C": "99%"}, "notes": ["Here or in a minimum beside it the film itself has relaxed for good, for which 0.30 eV, from the search, was added to every method's energy."]}, {"site": "O 101 (Ga2Zn)", "film's_change": {"furthest_move": "O by 1.76 Å", "move_over_0.5_Å": "9 O, 1 In, 1 Ga and 3 Zn", "bonds_broken": "4 In–O and 3 Zn–O", "bonds_made": "3 In–O, 4 Ga–O and 3 Zn–O"}, "over_the_lowest_eV": {"r²SCAN": 0.24, "HSE06": 0.38, "DD-PBE0": 0.38, "HISS": 0.48, "HSE06, relaxed": 0.35}, "share_of_the_defect's_time_in_r²SCAN": {"100 °C": "0%", "400 °C": "0%"}, "notes": ["Here or in a minimum beside it the film itself has relaxed for good, for which 0.30 eV, from the search, was added to every method's energy."]}], "lowest_way_across_in_r²SCAN": {"steps": 18, "sites": "O 161 (In3Zn), O 109 (In3Zn), O 161 (In3Zn), O 115 (In2Zn), O 125 (In2Zn2), O 75 (In2Zn), O 125 (In2Zn2), O 75 (In2Zn), O 161 (In3Zn)"}, "limiting_steps": [{"step": "the film rearranges about the defect", "top": "a shallow minimum, from which the path falls with no saddle", "sites": ["In3Zn"], "O_moves_Å": 1.07, "film's_change": {"furthest_move": "O by 1.07 Å", "move_over_0.5_Å": "3 O, 1 Ga and 1 In", "bonds_broken": "4 In–O and 1 Zn–O", "bonds_made": "3 In–O"}, "moving_O's_metals": "Ga at 1.85 Å (4 O), Zn at 1.93 Å (4 O), In at 2.30 Å (6 O)", "atoms_within_3.5_Å_of_the_moving_O_xyz": "O 0.00 0.00 0.00; Ga 0.75 1.68 0.16; Zn -1.92 0.25 -0.07; In 0.47 -0.54 2.19; O 0.68 1.64 2.08; O 2.48 1.26 -0.44; O 0.51 -2.49 1.50; O -2.55 -1.46 0.73; O -2.16 2.05 0.60; Zn 1.97 0.47 -2.37; O -1.50 0.17 2.81; O 0.17 3.04 -0.96; Zn 3.16 -0.61 -0.09; O 2.44 -1.31 -1.81; O 2.76 -1.24 1.69", "over_the_lowest_site_eV": {"r²SCAN": 1.51, "HSE06": 1.65, "DD-PBE0": 1.66, "HISS": 1.72, "HSE06, relaxed": 1.49}, "share_of_the_network's_resistance_in_r²SCAN": {"100 °C": "23%", "400 °C": "10%"}, "notes": ["Here or in a minimum beside it the film itself has relaxed for good, for which 0.30 eV, from the search, was added to every method's energy."]}, {"step": "O moves into the vacancy", "top": "a saddle", "sites": ["In2Zn", "In3Zn"], "O_moves_Å": 2.59, "film's_change": {"furthest_move": "O by 2.59 Å", "move_over_0.5_Å": "3 O and 1 In", "bonds_broken": "5 In–O", "bonds_made": "4 In–O and 1 Zn–O"}, "moving_O's_metals": "Zn at 1.96 Å (5 O), In at 2.10 Å (5 O), In at 2.28 Å (6 O)", "atoms_within_3.5_Å_of_the_moving_O_xyz": "O 0.00 0.00 0.00; Zn -1.39 -1.17 -0.72; In 1.67 0.48 -1.18; In 0.93 1.11 1.76; O -2.69 0.28 0.14; O 2.60 0.18 0.83; In -1.94 -0.78 1.88; O -0.72 2.46 1.17; O -0.11 -0.37 3.06; O 1.52 -1.03 -2.51; In -0.71 2.92 -0.90; O 1.18 2.52 -1.61; O -0.24 -3.02 -1.17", "imaginary_wavenumber_cm⁻¹": 49, "over_the_lowest_site_eV": {"r²SCAN": 1.51, "HSE06": 1.76, "DD-PBE0": 1.78, "HISS": 1.99, "HSE06, relaxed": 1.76}, "prefactor_from_r²SCAN's_lowest_site_THz": {"100 °C": 24.0, "200 °C": 22.0, "300 °C": 21.0, "400 °C": 20.0}, "share_of_the_network's_resistance_in_r²SCAN": {"100 °C": "13%", "400 °C": "6%"}}, {"step": "O moves into the vacancy", "top": "a saddle", "sites": ["In3", "In3Zn"], "O_moves_Å": 1.53, "film's_change": {"furthest_move": "O by 1.53 Å", "move_over_0.5_Å": "2 O", "bonds_broken": "1 In–O, 1 Ga–O and 1 Zn–O", "bonds_made": "1 In–O, 1 Ga–O and 1 Zn–O"}, "moving_O's_metals": "In at 2.03 Å (5 O), In at 2.13 Å (6 O)", "atoms_within_3.5_Å_of_the_moving_O_xyz": "O 0.00 0.00 0.00; In 1.28 0.91 1.29; In -0.55 -1.74 -1.08; Zn -1.98 -0.96 1.40; O -1.19 -0.24 -2.48; O -2.61 -1.08 -0.46; In -2.54 0.93 -1.04; O -0.77 -2.82 0.75; O -0.62 -0.90 2.82; O 2.64 -0.77 1.40; In 2.78 -1.51 -0.47; O 0.80 2.99 1.07; O 0.74 2.05 -2.52; O -1.77 2.86 -0.67", "imaginary_wavenumber_cm⁻¹": 106, "over_the_lowest_site_eV": {"r²SCAN": 1.61, "HSE06": 1.92, "DD-PBE0": 1.94, "HISS": 2.22, "HSE06, relaxed": 1.89}, "prefactor_from_r²SCAN's_lowest_site_THz": {"100 °C": 680.0, "200 °C": 610.0, "300 °C": 580.0, "400 °C": 560.0}, "share_of_the_network's_resistance_in_r²SCAN": {"100 °C": "13%", "400 °C": "3%"}}, {"step": "the film rearranges about the defect", "top": "a saddle", "sites": ["In2Zn", "In3"], "O_moves_Å": 1.48, "film's_change": {"furthest_move": "O by 1.48 Å", "move_over_0.5_Å": "3 O", "bonds_broken": "1 In–O and 1 Zn–O", "bonds_made": "2 In–O"}, "moving_O's_metals": "Zn at 1.92 Å (4 O), In at 2.09 Å (5 O), In at 2.19 Å (5 O)", "atoms_within_3.5_Å_of_the_moving_O_xyz": "O 0.00 0.00 0.00; Zn -0.75 1.62 -0.70; In 1.59 -1.20 0.62; In -1.49 -1.58 -0.23; O -0.12 -2.51 0.98; O -2.95 -0.21 -0.37; In -1.31 1.69 2.10; O -1.45 1.01 -2.45; O 1.98 1.38 -2.18; In 0.49 0.40 -3.27; O -2.08 2.62 0.37; O 3.17 -1.15 -0.84; O -2.32 0.00 2.59; O 2.77 -0.37 2.10", "imaginary_wavenumber_cm⁻¹": 83, "over_the_lowest_site_eV": {"r²SCAN": 1.48, "HSE06": 1.76, "DD-PBE0": 1.78, "HISS": 2.1, "HSE06, relaxed": 1.75}, "prefactor_from_r²SCAN's_lowest_site_THz": {"100 °C": 27.0, "200 °C": 24.0, "300 °C": 22.0, "400 °C": 21.0}, "share_of_the_network's_resistance_in_r²SCAN": {"100 °C": "9%", "400 °C": "3%"}, "sets_the_barrier_in": ["HSE06", "DD-PBE0", "HSE06, relaxed"]}, {"step": "the film rearranges about the defect", "top": "a saddle", "sites": ["In2Zn", "In3Zn"], "O_moves_Å": 1.01, "film's_change": {"furthest_move": "O by 1.37 Å", "move_over_0.5_Å": "7 O", "bonds_broken": "2 In–O, 2 Ga–O and 2 Zn–O", "bonds_made": "2 In–O and 3 Ga–O"}, "moving_O's_metals": "In at 2.10 Å (5 O), In at 2.13 Å (6 O), In at 2.19 Å (6 O)", "atoms_within_3.5_Å_of_the_moving_O_xyz": "O 0.00 0.00 0.00; In 1.87 0.85 0.43; In -0.15 -2.05 -0.58; In -2.05 0.77 -0.09; O -2.18 -1.40 -0.01; O 1.38 1.61 -1.61; Zn -1.46 -1.08 2.02; Ga 0.34 0.35 -2.75; O -0.52 -1.25 -2.58; O 2.36 -0.87 1.50; O -1.26 2.79 -0.13; O -0.15 -2.66 1.54; O 1.15 2.32 1.78; O -2.37 0.68 2.15; Zn 0.25 3.12 -1.36", "imaginary_wavenumber_cm⁻¹": 50, "over_the_lowest_site_eV": {"r²SCAN": 1.53, "HSE06": 1.76, "DD-PBE0": 1.78, "HISS": 2.02}, "prefactor_from_r²SCAN's_lowest_site_THz": {"100 °C": 1300.0, "200 °C": 1100.0, "300 °C": 1000.0, "400 °C": 960.0}, "share_of_the_network's_resistance_in_r²SCAN": {"100 °C": "5%", "400 °C": "4%"}, "sets_the_barrier_in": ["r²SCAN", "HISS"], "notes": ["Here, a run in relaxed HSE06 failed."]}], "long-range_barrier_eV": {"r²SCAN": 1.53, "HSE06": 1.76, "DD-PBE0": 1.78, "HISS": 2.02, "HSE06, relaxed": 1.75}, "its_range_across_methods": {"eV": 0.49, "percent_of_their_mean": 28}, "that_barrier_plus_the_lowest_site's_formation_energy_eV": {"r²SCAN": 2.9, "HSE06": 3.01, "DD-PBE0": 3.72, "HISS": 4.04, "HSE06, relaxed": 3.11}, "plainly_relaxed_vacancies_over_the_lowest_site_in_r²SCAN_eV": {"least": 0.34, "median": 1.49}, "level_(+2/0)_between_the_lowest_forms,_from_the_conduction_edge_eV": {"r²SCAN": 0.38, "HSE06": 0.28, "DD-PBE0": -0.05, "HSE06, relaxed": 0.23}, "diffusivity": {"100 °C": {"log10_of_D_in_cm²/s": {"r²SCAN": -20.9, "HSE06": -24.2, "DD-PBE0": -24.5, "HISS": -27.6, "HSE06, relaxed": -24.1}, "range_in_decades": 6.7, "log10_of_D_at_the_edge": {"r²SCAN": -20.9, "HSE06": -24.2, "DD-PBE0": -26.0, "HISS": -27.8, "HSE06, relaxed": -24.1}}, "200 °C": {"log10_of_D_in_cm²/s": {"r²SCAN": -16.6, "HSE06": -19.2, "DD-PBE0": -19.4, "HISS": -21.9, "HSE06, relaxed": -19.0}, "range_in_decades": 5.3, "log10_of_D_at_the_edge": {"r²SCAN": -16.6, "HSE06": -19.2, "DD-PBE0": -20.6, "HISS": -22.1, "HSE06, relaxed": -19.0}}, "300 °C": {"log10_of_D_in_cm²/s": {"r²SCAN": -13.8, "HSE06": -15.9, "DD-PBE0": -16.0, "HISS": -18.1, "HSE06, relaxed": -15.7}, "range_in_decades": 4.3, "log10_of_D_at_the_edge": {"r²SCAN": -13.8, "HSE06": -15.9, "HSE06, relaxed": -15.7}}, "400 °C": {"log10_of_D_in_cm²/s": {"r²SCAN": -11.8, "HSE06": -13.5, "DD-PBE0": -13.7, "HISS": -15.4, "HSE06, relaxed": -13.4}, "range_in_decades": 3.6, "log10_of_D_at_the_edge": {"r²SCAN": -11.8, "HSE06": -13.5, "DD-PBE0": -14.5, "HISS": -15.7, "HSE06, relaxed": -13.4}}}, "Arrhenius_fit_of_D": {"activation_energy_eV": {"r²SCAN": 1.51, "HSE06": 1.78, "DD-PBE0": 1.8, "HISS": 2.02, "HSE06, relaxed": 1.77}, "log10_of_D0_in_cm²/s": {"r²SCAN": -0.5, "HSE06": -0.2, "DD-PBE0": -0.2, "HISS": -0.3, "HSE06, relaxed": -0.1}}, "notes": ["In the search, the defect was undone at 70 minima of charge +2, and gains of up to 0.30 eV were added back at 41 of all 719. Without that, r²SCAN's barrier in the search would be 1.84 eV and not 1.53.", "Of the minima that held D down, 2 were converged and kept.", "At 2 of the converged sites and tops the run in relaxed HSE06 failed or moved away, so the HSE06 single point stands in, plus the others' mean change on relaxing."], "run_times": ["rough r²SCAN relaxations of a search, in our DFT code, 13 runs (168 atoms): 36 to 267 s each on 8 vCPUs (AMD EPYC).", "rough r²SCAN searches for saddles, from guesses or nudged elastic bands, with their descents, in our DFT code, 287 runs (167 atoms): 28 to 194 s each on one H200.", "rough r²SCAN searches for saddles, from guesses or nudged elastic bands, with their descents, in our DFT code, 13 runs (167 atoms): 45 to 97 s each on one H100.", "rough r²SCAN relaxations of a search, in our DFT code, 236 runs (168 atoms): 8 to 50 s each on one H200.", "rough r²SCAN relaxations of a search, in our DFT code, 13 runs (168 atoms): 9 to 41 s each on one H100.", "rough r²SCAN nudged elastic bands with twice the images, and their saddles and descents, in our DFT code, 2 runs (167 atoms): 32 to 80 s each on one H200.", "r²SCAN relaxation and single point, in our DFT code, 4 runs (167 atoms): 13 to 20 s each on one H200.", "single points in HSE06, DD-PBE0, HISS, with the search for lower states, in our DFT code, 11 runs (167 atoms): 37 to 54 s each on one H200.", "HSE06 relaxation and single point, in our DFT code, 4 runs (167 atoms): 24 to 30 s each on one H200.", "the whole cell's rough r²SCAN force constants, by finite differences, in our DFT code, 10 runs (167 atoms): 123 to 183 s each on one H200.", "r²SCAN saddle search and single point, in our DFT code, 7 runs (167 atoms): 13 to 17 s each on one H200.", "HSE06 saddle search and single point, in our DFT code, 6 runs (167 atoms): 31 to 65 s each on one H200.", "the molecule O₂ in each method, in our DFT code (2 atoms): 46 s on one H200.", "r²SCAN relaxation and single point, in our DFT code, 2 runs (167 atoms): 179 to 408 s each on 8 vCPUs (AMD EPYC, Intel Xeon).", "single points in HSE06, DD-PBE0, HISS, with the search for lower states, in our DFT code, 2 runs (167 atoms): 40 s each on one H100.", "HSE06 relaxation and single point, in our DFT code, 2 runs (167 atoms): 23 to 27 s each on one H100.", "the whole cell's rough r²SCAN force constants, by finite differences, in our DFT code, 2 runs (167 atoms): 140 to 142 s each on one H100."]}